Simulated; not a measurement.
{"formula": "BaLaNi2P2", "space_group": "P-3m1", "property": "plasma frequency and Fermi velocity", "method": {"name": "r²SCAN", "program": "The DFT code and BoltzTraP2 26.3.1", "known_error": "In our tests on 28 metals, its plasma frequencies missed the measured ones by 13% in the median and were mostly too high, most of all in the magnets Fe and FeSn, at 1.7 and 2.6 times the measured."}, "notes": ["BoltzTraP2 interpolated the bands from 449 irreducible k-points. The sums over the Fermi surface are at 300 K, without spin–orbit coupling. The plasma frequency is Drude's, unscreened. All electrons are taken to have one mean free path λ, which isn't calculated. Correlations that make electrons heavier are left out."], "values": {"plasma_frequency_eV": 3.52, "rms_fermi_velocity_1e5_m_per_s": 5.33, "resistivity_times_mean_free_path_1e-16_ohm_m2": 21.6, "lowest_plasma_frequency_eV": 1.3, "highest_plasma_frequency_eV": 4.21, "resistivity_times_mean_free_path_along_best_axis_1e-16_ohm_m2": 15.1, "resistivity_times_mean_free_path_along_worst_axis_1e-16_ohm_m2": 148}, "structure": {"cell": {"a": 3.998, "c": 8.926}, "sites": [["Ba", "1a", 0, 0, 0], ["La", "1b", 0, 0, 0.5], ["Ni", "2d", "1/3", "2/3", 0.2689], ["P", "2d", "1/3", "2/3", 0.7309]], "relaxed_in": "r²SCAN", "starting_structure": "a guess, made by putting other elements into a known structure and scaling its cell"}, "ground_state": {"method": "r²SCAN", "program": "dft", "energy_above_hull_meV_per_atom": 62, "magnetic_order": "none"}, "notes_on_the_results": {"notes": ["The plasma frequency is 4.21 eV in the ab plane and 1.30 along c, with a root mean square of 3.52. On their own k-mesh, these sums have 0.34 states per eV and atom at the Fermi level.", "The resistivity times λ is 15.1 × 10⁻¹⁶ Ω m² in the ab plane and 148 along c, with a harmonic mean of 21.6."]}, "run_times": {"this_property": ["r²SCAN single point with band energies, 2 runs (6 atoms, 450 k-points): 13 s (bands at 69 k-points) and 20 s (bands at 202 k-points) on 4 vCPUs (AMD EPYC).", "r²SCAN single point with band energies, 3 runs (6 atoms, 450 k-points): from 9 s (bands at 320 k-points) to 12 s (bands at 449 k-points) on 16 vCPUs (AMD EPYC), summing to 31 s.", "BoltzTraP2, band interpolation and Boltzmann transport, 3 runs (6 atoms, 5 bands): from 5 s (69 irreducible k-points) to 7 s (449 irreducible k-points) on 4 vCPUs (AMD EPYC), summing to 18 s.", "Together these used 12 vCPU-minutes."]}}